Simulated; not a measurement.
{"material": "P2₁/c Ba₂TiO₄(10-1) on F-43m TaRuSb(110)", "family": "junctions of semiconductors and insulators", "design": {"substrate": "TaRuSb", "film": "Ba2TiO4", "fit": 1}, "method": "One abrupt interface between two stoichiometric slabs in vacuum, at 0 K, with the film strained to the substrate. Indices are on the axes of each space group's standard setting. Each crystal was relaxed beforehand in r²SCAN+rVV10 in VASP. The learned potential PET-MAD ranked its faces and endings, and with D3 chose the arrangement, and but for magnetic metals and some other magnets set the film's thinning and inner displacements and each slab's far face, which DFT holds as they are. r²SCAN+rVV10 in our DFT code (PAW, 480 eV, dipole correction) relaxed up to 6 Å on each side of the interface, and the same atoms of each slab alone, for up to three pairs of endings. The values are those of the pair with the highest work of separation less the cost of its two cuts, which is the potential's less what the bare slabs gain in DFT. Band edges are those of the unstrained bulk crystals in HSE06, plus any spin–orbit shift from r²SCAN in VASP, lined up by the atoms' potentials in each slab's middle, and followed to the interface along any field there.", "check_against_measurements": {"summary": "The valence offsets were compared with published measurements on 103 pairs, whatever face was measured, and the conduction offsets on 40, many of them derived from measured gaps. They were 0.91 and 0.93 eV off (root mean square). Half of the valence offsets were within 0.38 eV, but 19 missed by over 1 eV, and the worst by 3.9 eV. Sorted afterwards, those with a face that is said to be made neutral by a partly filled plane, or with a warning of a field, did no better than predicting no change, and those with a gap of over 6 eV were about 1.2 eV off. The work and the dipole are unchecked. About a fifth of the library was added after this comparison: most of its magnets, ordered alloys and semimetals, every crystal of over 24 atoms, and those with Pr, Nd or a noble gas.", "properties": {"valence offset": {"bar": "missed, with a mean error in a change of 0.92 eV, against a bar of 0.35 and 1.76 for predicting no change", "least_change_taken_as_resolved": "0.95 eV"}, "conduction offset": {"bar": "missed, with a mean error in a change of 0.70 eV, against a bar of 0.35 and 1.42 for predicting no change", "least_change_taken_as_resolved": "0.95 eV"}}}, "known_limit": "Our DFT code often warns that a k-mesh, which is shifted off Γ, lacks the crystal's symmetry. For 107 bulk crystals with that warning, the HSE06 gaps were within 0.1 eV of VASP's. Its effect on the slabs is untested.", "warnings": ["Only those faces of Ba₂TiO₄ that have small cells were tried, so it may have one of lower energy.", "Nothing tests how far the two crystals would react in time, or whether this interface could be grown. Other faces, endings or oxygen contents can give very different values."], "caution": "Some of these results are doubtful; see the notes after them.", "substrate": {"formula": "TaRuSb", "space_group": "F-43m", "lattice_lengths_A": [6.141, 6.141, 6.141], "face": "(110)", "cells_in_the_ending": 1, "outer_planes_before_relaxing": "TaRuSb, TaRuSb at 2.2 Å", "on_the_relaxed_bare_face": "each element's outermost atom lies at a depth of 0.0 Å for Sb, 0.4 Å for Ru and 0.4 Å for Ta", "hse06_gap_eV": 1.25, "r2scan_rvv10_gap_without_spin_orbit_coupling_eV": 0.86, "spin_orbit_coupling_included": true, "bare_ionisation_energy_eV": 4.77, "bare_electron_affinity_eV": 3.52}, "film": {"formula": "Ba2TiO4", "space_group": "P2_1/c", "lattice_lengths_A": [6.095, 7.654, 11.82], "face": "(10-1)", "cells_in_the_ending": 1, "outer_planes_before_relaxing": "O₂, O₂ at 1.2 Å, Ba₄Ti₂ at 1.5 Å, O₂ at 1.8 Å (the cut goes through a plane of O₄, and leaves it partly filled, with O₂)", "on_the_relaxed_bare_face": "each element's outermost atom lies at a depth of 0.0 Å for O, 0.5 Å for Ba and 1.2 Å for Ti", "note": "The lattice lengths are the unstrained crystal's, and the bare levels the strained film's.", "hse06_gap_eV": 5.76, "r2scan_rvv10_gap_without_spin_orbit_coupling_eV": 4.77, "spin_orbit_coupling_included": true, "bare_ionisation_energy_eV": 6.05, "bare_electron_affinity_eV": 0.29}, "fit": "1 cell of Ba₂TiO₄(10-1) on 3 of TaRuSb(110), with [010] along [1-1-2], in 80.0 Å² and 183 atoms; the film is strained by +1.3% and −1.7% in the plane and +0.4% along its normal", "values": {"valence_offset_eV": -3.71, "conduction_offset_eV": 0.81, "work_of_separation_J_per_m2": 1.71, "shortest_distance_across_A": 1.92, "interface_dipole_eV": -2.43, "alignment": "straddling (type I), with the lower conduction edge in TaRuSb and the higher valence edge in TaRuSb"}, "standard_errors": {}, "definitions": {"valence_offset_eV": "The film's valence edge less the substrate's.", "conduction_offset_eV": "The film's conduction edge less the substrate's.", "work_of_separation_J_per_m2": "The energy to part the interface into two relaxed slabs, with the film still strained.", "shortest_distance_across_A": "The shortest distance between an atom of the substrate and one of the film.", "interface_dipole_eV": "How far joining raises the film's levels against the substrate's, from where a common vacuum level puts them."}, "search": ["the learned potential PET-MAD, with D3's dispersion, relaxed 32 placings, and has a work of separation of 1.83 J/m² for this one", "TaRuSb ends, before relaxing and in one cell of its face, in TaRuSb, TaRuSb at 2.2 Å", "Ba₂TiO₄ ends, before relaxing and in one cell of its face, in O₂, O₂ at 1.2 Å, Ba₄Ti₂ at 1.5 Å, O₂ at 1.8 Å (the cut goes through a plane of O₄, and leaves it partly filled, with O₂)"], "other_endings": [], "bonding": "shortest distance across 1.92 Å (O–Ta, the film's atom first); contacts within 1.17 times their covalent radii and 0.7 Å of both atoms' shortest: O–Ta 3.8 per nm² at 1.92–2.14 Å, O–Ru 1.3 per nm² at 2.40 Å, Ba–Sb 5.0 per nm² at 3.27–3.74 Å, Ti–Ru 1.3 per nm² at 3.38 Å, Ba–Ru 2.5 per nm² at 3.39–3.97 Å", "structure": {"cell_A": [[4.342, 6.141, 0.0], [-8.684, 6.141, 0.0], [0.0, 0.0, 56.0]], "symbols": "Ta Ru Sb Ta Ru Sb Ta Ru Sb Ta Ru Sb Ta Ru Sb Ta Ru Sb Ta Ru Sb Ta Ru Sb Ta Ru Sb Ta Ru Sb Ta Ru Sb Ta Ru Sb Ta Ru Sb Ta Ru Sb Ta Ru Sb Ta Ru Sb Ta Ru Sb Ta Ru Sb Ta Ru Sb Ta Ru Sb Ta Ru Sb Ta Ru Sb Ta Ru Sb Ta Ru Sb Ta Ru Sb Ta Ru Sb Ta Ru Sb Ta Ru Sb Ta Ru Sb Ta Ru Sb Ta Ru Sb Ta Ru Sb Ta Ru Sb O O O O Ba Ba Ti Ti Ba Ba O O O O O O O O Ba Ba Ti Ti Ba Ba O O O O O O O O Ba Ba Ti Ti Ba Ba O O O O O O O O Ba Ba Ti Ti Ba Ba O O O O O O O O Ba Ba Ti Ti Ba Ba O O O O O O O O Ba Ba Ti Ti Ba Ba O O O O", "substrate_atoms": 99, "positions_from_the_learned_potential_A": [[-4.34, 6.14, 7.62], [-6.51, 4.65, 7.62], [-4.34, 9.11, 7.31], [-2.17, 9.23, 9.59], [-4.34, 7.64, 9.66], [-2.17, 6.16, 9.72], [-4.34, 6.13, 11.85], [-6.51, 4.61, 11.84], [-4.34, 9.21, 11.8], [-2.17, 9.21, 13.99], [-4.34, 7.68, 13.99], [-2.17, 6.14, 13.99], [-4.34, 6.14, 16.16], [-6.51, 4.61, 16.16], [-4.34, 9.21, 16.16], [-2.17, 9.21, 18.33], [-4.34, 7.68, 18.33], [-2.17, 6.14, 18.33], [-4.34, 6.14, 20.5], [-2.17, 10.75, 20.5], [-4.34, 9.21, 20.5], [-2.17, 9.21, 22.67], [-4.34, 7.68, 22.67], [-2.17, 6.14, 22.67], [-4.35, 6.13, 24.84], [-2.17, 10.74, 24.85], [-4.33, 9.22, 24.83], [-2.18, 9.23, 27.04], [-4.34, 7.64, 26.96], [-2.15, 6.15, 26.97], [-4.34, 6.05, 29.03], [-6.59, 4.68, 29.15], [-4.33, 9.07, 29.23], [-4.34, 12.28, 7.62], [2.18, 4.65, 7.62], [0.0, 2.97, 7.31], [2.17, 3.09, 9.59], [-0.0, 1.5, 9.66], [-6.51, 6.16, 9.72], [-4.34, 12.27, 11.85], [2.17, 4.61, 11.84], [0.0, 3.07, 11.8], [2.17, 3.07, 13.99], [0.0, 1.54, 13.99], [-6.51, 6.14, 13.99], [-8.68, 6.14, 16.16], [2.17, 4.61, 16.16], [0.0, 3.07, 16.16], [2.17, 3.07, 18.33], [0.0, 1.54, 18.33], [-6.51, 6.14, 18.33], [0.0, 0.0, 20.5], [2.17, 4.61, 20.5], [0.0, 3.07, 20.5], [-6.51, 9.21, 22.67], [0.0, 1.54, 22.67], [-6.51, 6.14, 22.67], [-8.68, 6.14, 24.83], [2.17, 4.6, 24.81], [-0.01, 3.08, 24.82], [-6.51, 9.18, 26.96], [-0.02, 1.52, 26.94], [-6.58, 6.16, 27.02], [4.2, 6.01, 29.34], [2.17, 4.54, 29.01], [0.05, 2.9, 29.17], [0.0, 6.14, 7.62], [-2.17, 4.65, 7.62], [0.0, 9.11, 7.31], [-2.17, 3.09, 9.59], [-0.0, 7.64, 9.66], [2.17, 6.16, 9.72], [0.0, 6.13, 11.85], [-2.17, 4.61, 11.84], [0.0, 9.21, 11.8], [-2.17, 3.07, 13.99], [0.0, 7.68, 13.99], [2.17, 6.14, 13.99], [0.0, 6.14, 16.16], [-2.17, 4.61, 16.16], [-4.34, 3.07, 16.16], [-2.17, 3.07, 18.33], [0.0, 7.68, 18.33], [2.17, 6.14, 18.33], [0.0, 6.14, 20.5], [-2.17, 4.61, 20.5], [0.0, 9.21, 20.5], [-2.17, 3.07, 22.67], [0.0, 7.68, 22.67], [2.17, 6.14, 22.67], [0.0, 6.14, 24.84], [-2.17, 4.61, 24.82], [0.0, 9.21, 24.85], [-2.14, 3.07, 27.01], [-0.0, 7.66, 27.0], [2.19, 6.16, 26.96], [0.06, 5.94, 29.1], [-2.1, 4.6, 29.06], [-4.36, 3.11, 29.12], [-2.74, 8.72, 48.69], [-6.51, 6.89, 48.56], [0.04, 2.71, 47.52], [-4.55, 4.15, 47.94], [-2.49, 2.76, 47.27], [-4.08, 6.63, 47.69], [-6.95, 8.24, 47.45], [-1.48, 9.07, 47.46], [-3.82, 11.0, 48.22], [0.59, 5.24, 47.0], [-5.87, 9.73, 47.49], [-0.58, 7.6, 46.9], [-2.53, 9.74, 46.1], [-6.67, 7.53, 45.79], [2.28, 6.91, 45.79], [-1.56, 4.6, 45.71], [-3.7, 6.53, 44.89], [1.49, 4.44, 44.6], [-4.83, 9.09, 44.6], [-0.03, 2.41, 44.43], [-2.78, 5.02, 44.42], [2.33, 5.99, 44.24], [-0.97, 7.73, 44.27], [-6.21, 5.4, 44.22], [-3.92, 3.66, 44.2], [-4.61, 11.82, 43.81], [1.56, 6.99, 42.93], [-1.95, 5.37, 42.82], [-2.78, 9.23, 42.81], [-6.3, 7.6, 42.7], [-0.07, 2.77, 41.74], [-5.11, 4.78, 41.51], [-2.87, 3.06, 41.44], [-3.76, 6.87, 41.38], [1.67, 2.43, 41.34], [-1.92, 9.58, 41.23], [4.07, 5.94, 41.2], [0.16, 5.51, 41.14], [2.53, 3.97, 41.06], [-1.07, 8.01, 40.83], [-3.07, 9.97, 39.88], [-7.08, 7.62, 39.77], [2.05, 7.18, 39.75], [-1.97, 4.85, 39.65], [-3.97, 6.8, 38.69], [1.13, 4.69, 38.47], [-5.19, 9.3, 38.38], [-0.41, 2.73, 38.32], [-3.11, 5.23, 38.29], [1.98, 6.24, 38.18], [-1.27, 7.94, 38.14], [-6.5, 5.61, 38.08], [-4.25, 3.89, 38.01], [3.72, 5.9, 37.77], [1.26, 7.21, 36.83], [-2.25, 5.58, 36.72], [-3.08, 9.44, 36.7], [-6.61, 7.81, 36.6], [-0.4, 2.97, 35.55], [-5.44, 5.01, 35.47], [-3.18, 3.31, 35.27], [-4.06, 7.12, 35.48], [1.39, 2.69, 35.29], [-2.21, 9.8, 35.15], [3.75, 6.18, 35.16], [-0.09, 5.77, 35.03], [2.27, 4.23, 35.27], [-1.31, 8.25, 34.79], [-3.4, 10.23, 33.81], [-7.22, 7.96, 33.66], [1.89, 7.42, 33.18], [-2.0, 5.04, 33.33], [-4.17, 6.96, 32.89], [1.39, 4.78, 32.63], [-5.32, 9.34, 32.38], [-0.6, 3.02, 32.33], [-3.43, 5.4, 32.3], [1.83, 6.24, 31.79], [-1.56, 8.17, 31.98], [-6.68, 5.87, 32.27], [-4.64, 4.15, 32.63], [3.75, 6.33, 31.28], [0.21, 6.63, 30.89], [-3.06, 6.02, 30.55]], "relaxed_positions_A": [[-4.34, 6.14, 7.62], [-6.51, 4.65, 7.62], [-4.34, 9.11, 7.31], [-2.17, 9.23, 9.59], [-4.34, 7.64, 9.66], [-2.17, 6.16, 9.72], [-4.34, 6.13, 11.85], [-6.51, 4.61, 11.84], [-4.34, 9.21, 11.8], [-2.17, 9.21, 13.99], [-4.34, 7.68, 13.99], [-2.17, 6.14, 13.99], [-4.34, 6.14, 16.16], [-6.51, 4.61, 16.16], [-4.34, 9.21, 16.16], [-2.17, 9.21, 18.33], [-4.34, 7.68, 18.33], [-2.17, 6.14, 18.33], [-4.34, 6.14, 20.5], [-2.17, 10.75, 20.5], [-4.34, 9.21, 20.5], [-2.17, 9.21, 22.67], [-4.34, 7.68, 22.67], [-2.17, 6.14, 22.67], [-4.35, 6.14, 24.84], [-2.17, 10.75, 24.85], [-4.34, 9.23, 24.83], [-2.2, 9.23, 27.05], [-4.33, 7.69, 26.98], [-2.18, 6.16, 26.97], [-4.34, 6.17, 29.13], [-6.54, 4.78, 29.19], [-4.26, 9.15, 29.23], [-4.34, 12.28, 7.62], [2.18, 4.65, 7.62], [0.0, 2.97, 7.31], [2.17, 3.09, 9.59], [-0.0, 1.5, 9.66], [-6.51, 6.16, 9.72], [-4.34, 12.27, 11.85], [2.17, 4.61, 11.84], [0.0, 3.07, 11.8], [2.17, 3.07, 13.99], [0.0, 1.54, 13.99], [-6.51, 6.14, 13.99], [-8.68, 6.14, 16.16], [2.17, 4.61, 16.16], [0.0, 3.07, 16.16], [2.17, 3.07, 18.33], [0.0, 1.54, 18.33], [-6.51, 6.14, 18.33], [0.0, 0.0, 20.5], [2.17, 4.61, 20.5], [0.0, 3.07, 20.5], [-6.51, 9.21, 22.67], [0.0, 1.54, 22.67], [-6.51, 6.14, 22.67], [-8.68, 6.15, 24.84], [2.16, 4.61, 24.83], [0.0, 3.07, 24.83], [-6.53, 9.24, 27.02], [-0.01, 1.53, 26.99], [-6.53, 6.18, 27.01], [4.26, 6.11, 29.25], [2.19, 4.58, 29.03], [0.09, 2.89, 29.27], [0.0, 6.14, 7.62], [-2.17, 4.65, 7.62], [0.0, 9.11, 7.31], [-2.17, 3.09, 9.59], [-0.0, 7.64, 9.66], [2.17, 6.16, 9.72], [0.0, 6.13, 11.85], [-2.17, 4.61, 11.84], [0.0, 9.21, 11.8], [-2.17, 3.07, 13.99], [0.0, 7.68, 13.99], [2.17, 6.14, 13.99], [0.0, 6.14, 16.16], [-2.17, 4.61, 16.16], [-4.34, 3.07, 16.16], [-2.17, 3.07, 18.33], [0.0, 7.68, 18.33], [2.17, 6.14, 18.33], [0.0, 6.14, 20.5], [-2.17, 4.61, 20.5], [0.0, 9.21, 20.5], [-2.17, 3.07, 22.67], [0.0, 7.68, 22.67], [2.17, 6.14, 22.67], [-0.01, 6.15, 24.85], [-2.16, 4.61, 24.84], [0.0, 9.21, 24.86], [-2.12, 3.08, 27.04], [-0.02, 7.68, 27.06], [2.19, 6.18, 26.96], [0.02, 5.93, 29.05], [-2.11, 4.55, 29.05], [-4.39, 3.23, 29.1], [-3.19, 8.65, 48.7], [-6.96, 6.81, 48.57], [-0.41, 2.64, 47.53], [-5.0, 4.07, 47.96], [-2.94, 2.68, 47.28], [-4.54, 6.55, 47.7], [-7.4, 8.16, 47.46], [-1.93, 8.99, 47.47], [-4.27, 10.92, 48.24], [0.14, 5.16, 47.02], [-6.32, 9.65, 47.5], [-1.03, 7.52, 46.91], [-2.98, 9.66, 46.11], [-7.12, 7.45, 45.81], [1.83, 6.83, 45.8], [-2.02, 4.52, 45.72], [-4.15, 6.45, 44.9], [1.04, 4.36, 44.61], [-5.28, 9.01, 44.62], [-0.48, 2.33, 44.44], [-3.23, 4.94, 44.43], [1.88, 5.91, 44.25], [-1.43, 7.65, 44.28], [-6.66, 5.32, 44.23], [-4.37, 3.59, 44.21], [-5.07, 11.74, 43.82], [1.11, 6.92, 42.95], [-2.4, 5.29, 42.84], [-3.23, 9.15, 42.82], [-6.76, 7.52, 42.72], [-0.52, 2.7, 41.76], [-5.56, 4.7, 41.52], [-3.32, 2.98, 41.45], [-4.21, 6.79, 41.39], [1.22, 2.35, 41.35], [-2.38, 9.5, 41.24], [3.62, 5.86, 41.21], [-0.29, 5.43, 41.16], [2.08, 3.89, 41.07], [-1.53, 7.93, 40.84], [-3.52, 9.89, 39.89], [-7.53, 7.54, 39.79], [1.6, 7.1, 39.76], [-2.42, 4.77, 39.66], [-4.42, 6.72, 38.7], [0.67, 4.61, 38.48], [-5.65, 9.22, 38.39], [-0.86, 2.65, 38.33], [-3.56, 5.15, 38.3], [1.53, 6.16, 38.2], [-1.72, 7.86, 38.16], [-6.95, 5.53, 38.1], [-4.7, 3.81, 38.02], [3.27, 5.82, 37.79], [0.81, 7.13, 36.84], [-2.7, 5.5, 36.73], [-3.53, 9.36, 36.71], [-7.06, 7.74, 36.61], [-0.84, 2.9, 35.61], [-5.99, 4.97, 35.48], [-3.63, 3.23, 35.23], [-4.52, 7.04, 35.43], [0.94, 2.64, 35.31], [-2.67, 9.69, 35.15], [3.34, 6.07, 35.17], [-0.52, 5.69, 35.09], [1.79, 4.19, 35.43], [-1.72, 8.15, 34.86], [-3.9, 10.02, 33.82], [-7.67, 7.92, 33.67], [1.65, 7.38, 33.3], [-2.45, 5.04, 33.41], [-4.65, 6.85, 32.88], [0.97, 4.76, 32.72], [-5.8, 9.2, 32.2], [-1.02, 3.07, 32.35], [-3.87, 5.31, 32.32], [1.53, 6.22, 31.91], [-1.91, 8.06, 31.93], [-7.1, 5.73, 32.4], [-5.03, 4.03, 32.78], [3.25, 5.97, 31.14], [0.1, 6.72, 30.8], [-3.15, 5.98, 30.68]], "largest_force_eV_per_A": 0.061}, "notes_on_the_results": {"warnings": ["Alone, the slab of TaRuSb has states deep in its gap, as a face that isn't fully reconstructed does. Its bare levels, the dipole and the work may therefore be far from a real surface's, and so may the line-up where the crystals hardly bond.", "Ba₂TiO₄'s bare levels, and so the dipole, are those of its partly filled plane, and may be far from a real surface's. So may the line-up, where the crystals hardly bond.", "Alone, the slab of Ba₂TiO₄ has rearranged, moving an atom of Ba by 1.3 Å. Its bare levels are that slab's, and the work is measured against it."]}, "run_times": ["structure search with the learned potential PET-MAD and D3 (183 atoms): 461 s on 16 vCPUs (AMD EPYC).", "r²SCAN+rVV10 potentials and edges of a bulk crystal in our DFT code, 2 runs (3 to 28 atoms): 5 to 15 s each on 16 vCPUs (AMD EPYC).", "HSE06 band edges of a bulk crystal in our DFT code (3 atoms): 8 s on 16 vCPUs (AMD EPYC).", "HSE06 band edges of a bulk crystal in our DFT code (28 atoms): 9 s on 60 vCPUs (AMD EPYC).", "r²SCAN+rVV10 relaxation of a slab in our DFT code, 3 runs (84 to 183 atoms): 108 to 3,020 s each on 16 vCPUs (Intel Xeon).", "r²SCAN+rVV10 single point of a slab in our DFT code, 3 runs (84 to 183 atoms): 108 to 614 s each on 16 vCPUs (Intel Xeon)."]}